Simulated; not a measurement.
{"formula": "Ra2ZnBi2", "space_group": "Ibam", "property": "band gap", "method": {"name": "HSE06, without phonons or spin–orbit coupling, but for the values that name the coupling", "program": "dft", "known_error": "In our tests on 56 compounds of Tl, Pb or Bi, HSE06 without spin–orbit coupling missed the measured gap by 0.5 eV on average, and was usually too wide."}, "notes": ["The change that spin–orbit coupling makes to the gap is from HSE06 made self-consistent with it.", "The gap with the coupling is the one to compare with measurement.", "In our tests on 16 gaps under 4 eV, HSE06 with the coupling was 0.2 eV narrower than measured on average, and it can be 1 eV narrower in an ionic crystal.", "The remaining notes are on the crystal's structure and ground state.", "Nearly all the compounds of Ra from which the hull is built are copies of like elements' compounds, so a missing competing phase is likelier than usual.", "The ground state's two gaps alone don't show whether spin–orbit coupling has inverted the bands."], "caution": "Some of these results are doubtful; see the notes after them.", "values": {"band_gap_eV": 0.78, "gap_type": "direct", "valence_top_at": "Γ", "conduction_bottom_at": "Γ", "least_direct_gap_eV": 0.78, "band_gap_with_spin_orbit_eV": 0.11, "least_direct_gap_with_spin_orbit_eV": 0.11}, "structure": {"cell": {"a": 7.483, "b": 14.729, "c": 7.229}, "sites": [["Ra", "8j", 0.2036, 0.3637, 0], ["Zn", "4a", 0, 0, 0.25], ["Bi", "8j", 0.2026, 0.1101, 0]], "relaxed_in": "r²SCAN+rVV10", "starting_structure": "a guess, made by putting other elements into another crystal's structure, with its cell estimated from like compounds, by learned potentials and a fit to DFT's volumes"}, "ground_state": {"method": "r²SCAN+rVV10", "program": "dft", "energy_above_hull_meV_per_atom": 0, "band_gap_eV": 0.64, "band_gap_with_spin_orbit_eV": 0.06, "magnetic_order": "none"}, "notes_on_the_results": {"notes": ["In so narrow a gap the coupling may have inverted the bands, which this calculation doesn't check."]}, "run_times": {"this_property": ["HSE06 single point with band energies, 3 runs (10 atoms): from 37 s (16 k-points, bands at 4 k-points) to 50 s (32 k-points, bands at 4 k-points) on 32 vCPUs (Intel Xeon), summing to 2.2 min.", "HSE06+SOC single point with band energies, 3 runs (10 atoms, 3×3×3 k-mesh): from 2.0 h (bands at 1 k-point) to 3.3 h (bands at 4 k-points) on 16 vCPUs (Intel Xeon), summing to 8.5 h.", "Together these used 136 vCPU-hours."]}}